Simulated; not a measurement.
{"formula": "Zr2V12P7", "space_group": "P-6", "property": "Bader charges", "method": {"name": "r²SCAN, with Bader's analysis of the density", "program": "our DFT code", "known_error": "In our tests on over 100 crystals, our DFT code's and VASP's mean charges of an element differed by 0.01 e in the median, and by about 0.3 e at most, in perchlorates, where our DFT code's match a calculation with all the electrons."}, "notes": ["Sites are numbered by element in the order of the structure's list, and are given only where an element's atoms differ by 0.05 e or more.", "A Bader charge is not an oxidation state: in a salt it's usually smaller, and in an alloy it also counts how the atoms share the space.", "Our own script averages the atoms' charges, and gives any maximum of the density on a bond between two like atoms of a non-metal or metalloid to those atoms.", "Electrons between the atoms, as in an electride, count as an atom's unless the density has a maximum there."], "caution": "The crystal's structure or ground state is in some doubt; see the notes after the results.", "structure": {"cell": {"a": 9.94, "c": 3.291}, "sites": [["Zr", "1a", 0, 0, 0], ["Zr", "1d", "1/3", "2/3", 0.5], ["V", "3j", 0.102, 0.3811, 0], ["V", "3j", 0.3899, 0.2237, 0], ["V", "3k", 0.0551, 0.7647, 0.5], ["V", "3k", 0.5364, 0.1232, 0.5], ["P", "1e", "2/3", "1/3", 0], ["P", "3j", 0.0843, 0.6089, 0], ["P", "3k", 0.2386, 0.0421, 0.5]], "relaxed_in": "r²SCAN", "starting_structure": "a guess, made by putting other elements into another crystal's structure, and relaxing or resizing it with learned potentials"}, "values": {"mean_charges_e": {"Zr": 1.54, "V": 0.78, "P": -1.78}, "charges_of_unlike_sites_e": {"V1": 0.77, "V2": 0.74, "V3": 0.69, "V4": 0.93, "P1": -1.81, "P2": -1.74, "P3": -1.82}, "mean_basin_volumes_Å3": {"Zr": 13.7, "V": 10.7, "P": 18.0}}, "ground_state": {"method": "r²SCAN", "program": "our DFT code", "energy_above_hull_meV_per_atom": 0, "magnetic_order": "ferrimagnetic", "kind_of_order_is_decided_in_this_method": false}, "notes_on_the_results": {"notes": ["The remaining notes are on the crystal's structure and ground state.", "The magnetic order is undecided, since the lowest states are too close to rank with confidence. DFT often gives a metal weak moments that the real one lacks, so this one's may not be real."]}, "run_times": {"this_property": ["Our DFT code, r²SCAN single point with Bader charges (21 atoms, 375 k-points, spin-polarised): 1.7 min on 16 vCPUs (AMD EPYC)."]}}